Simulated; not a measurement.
{"formula": "Y6IrS4", "space_group": "Cmcm", "property": "orbital make-up of the electronic states", "method": {"name": "r²SCAN, with Löwdin's projections of the states", "program": "our DFT code", "known_error": "In our tests on 61 crystals, our DFT code and VASP agreed within 0.05 eV on a centre and 1 point on a share nine times in ten, but another choice of orbitals often changes a share by 10 to 60% of itself, and typically moves a centre by 0.1 eV, or by 0.3 for an early metal's d and 0.7 for a metal's p."}, "notes": ["Our DFT code projects the states on free atoms' orbitals, made orthogonal by Löwdin's method, and our own script averages over energy, so counts and shares are approximate.", "A shell's centre is the mean energy of the middle 80% of its filled states, over all its element's atoms, and its marks are the means around their 10% and 90% points. Its count includes its share of the bonds, so a formally empty shell has one too.", "Energies are from the Fermi level, and states are counted down to −12 eV, or −17 for Y 4d and S 3p. A shell may have gaps between its marks, so its centre is a mean and needn't be a level. Weight in a distant band can pull a mark far out, and the centre too.", "Densities of states are of both spins, and are converged to about 5%, except beside narrow peaks and in dips. Those at the Fermi level are averaged over about 0.1 eV, so beside a steep edge they take in its tail.", "The rest of the states lies in shells that aren't named, such as most elements' outer s, or in no orbital, as between the atoms. Most metals' empty p shells aren't projected on, so their neighbours' counts and shares take in part of that weight.", "The d shell of Y is wide enough to take in part of the neighbours' states, so its weight in the filled states and at the Fermi level can be too high.", "These states are calculated without spin–orbit coupling, which would split Ir 5d."], "caution": "The crystal's structure or ground state is in some doubt; see the notes after the results.", "values": {"filled_shells": {"Y 4d": {"electrons_per_atom": 2.1, "centre_eV": -3.13, "lower_mark_eV": null, "upper_mark_eV": -0.4}, "Ir 5d": {"electrons_per_atom": 8.0, "centre_eV": -2.48, "lower_mark_eV": -2.9, "upper_mark_eV": -1.8}, "S 3p": {"electrons_per_atom": 4.7, "centre_eV": -5.33, "lower_mark_eV": -6.4, "upper_mark_eV": -4.4}}, "states_at_the_fermi_level_per_eV_per_atom": 0.41, "mean_states_per_eV_per_atom_in_ranges_from_the_fermi_level": {"−1.5 to 0 eV": 0.42, "−0.3 to 0 eV": 0.43, "0 to 0.3 eV": 0.46, "0 to 1.5 eV": 0.58}, "shares_at_the_fermi_level_percent": {"Y 4d": 74, "Ir 5d": 7, "S 3p": 6, "the rest": 14}, "states_at_the_fermi_level_per_eV_per_atom_of_its_element": {"Y 4d": 0.55, "Ir 5d": 0.31, "S 3p": 0.062}}, "structure": {"cell": {"a": 3.852, "b": 12.91, "c": 20.075}, "sites": [["Y", "4a", 0, 0, 0], ["Y", "4c", 0, 0.1761, 0.25], ["Y", "8f", 0, 0.2716, 0.59], ["Y", "8f", 0, 0.4397, 0.1669], ["Ir", "4c", 0, 0.8306, 0.25], ["S", "8f", 0, 0.0859, 0.1236], ["S", "8f", 0, 0.3597, 0.0381]], "relaxed_in": "r²SCAN", "starting_structure": "a guess, made by putting other elements into another crystal's structure, and relaxing or resizing it with learned potentials"}, "ground_state": {"method": "r²SCAN", "program": "our DFT code", "energy_above_hull_meV_per_atom": 0, "magnetic_order": "ferromagnetic", "kind_of_order_is_decided_in_this_method": false}, "notes_on_the_results": {"notes": ["Part of Y 4d lies far down, among the s bands, which pull its lower mark down to −9.2 eV, so that isn't given as a value.", "Within 1.5 eV of the Fermi level the density of states, per eV and atom and averaged over about 0.1 eV, is highest (0.81) at the upper end of that range. Within 1.5 eV of the Fermi level it is lowest (0.13) at −1.45 eV.", "The remaining notes are on the crystal's structure and ground state.", "The magnetic order is undecided, since no order with opposed spins was tried. DFT often gives a metal weak moments that the real one lacks, so this one's may not be real."]}, "run_times": {"this_property": ["Our DFT code, r²SCAN single point with density of states, 2 runs (22 atoms, 1,296-point k-mesh for the density of states, spin-polarised): 5.4 min (300 k-points) and 7.8 min (675 k-points) on 16 vCPUs (AMD EPYC)."]}}